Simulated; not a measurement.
{"series": "Pairs of Si on a site of Al with a defect on a site of Al in wurtzite AlN, at the charge -1", "what_changes": "the partner", "about": "These values are gathered from the members' own records, and the series may have further members that aren't given here. A pair of members is compared in the methods that have both. The methods disagree on it if two put it in opposite orders, each by more than any stated margin, and it's otherwise too close to tell if one is within that margin. Signs are counted likewise. A percentage is null where the mean size is within the margin. Agreement between methods doesn't show that they're right.", "quantities": [{"quantity": "the relaxation volume with the Fermi level tied to the valence band's edge, in Å³", "methods_and_checks": ["Plane-wave PAW DFT, from supercells' stresses, with each method on its own lattice. Against measurements, and as a share of their mean size, HSE06 missed the volumes of 12 dopants in Si, Ge, GaAs and diamond by 20% on average, the pressure shifts of 16 levels in Si, Ge, GaAs and InP by 19%, and the traceless dipoles of 6 defects in Si and diamond by 26%, with every clear sign right. Most of those levels' shifts are largely the band's own. No other host was checked, and so no oxide or nitride."], "members": [{"member": "B on a site of Al", "HSE06": -4.9, "DD-r²SCAN": -4.7, "r²SCAN": -4.7}, {"member": "Ga on a site of Al", "HSE06": 6.2, "DD-r²SCAN": 6.0, "r²SCAN": 6.2}, {"member": "Hf on a site of Al", "HSE06": 12.2, "DD-r²SCAN": 12.3, "r²SCAN": 12.2}, {"member": "Li on a site of Al", "HSE06": -0.5, "DD-r²SCAN": -0.5, "r²SCAN": -0.6}, {"member": "Sc on a site of Al", "HSE06": 8.6, "DD-r²SCAN": 8.8, "r²SCAN": 8.8}, {"member": "Ti on a site of Al", "HSE06": 5.4, "DD-r²SCAN": 5.7, "r²SCAN": 5.2}, {"member": "Y on a site of Al", "HSE06": 13.8, "DD-r²SCAN": 14.0, "r²SCAN": 14.2}, {"member": "a vacancy of Al", "HSE06": 1.0, "DD-r²SCAN": 1.0, "r²SCAN": 0.6}], "agreement": {"margin": 0.7, "all methods": {"on_each_member's_sign": {"agree": 6, "disagree": 0, "too_close_to_tell": 2}, "on_each_pair's_order": {"agree": 27, "disagree": 0, "too_close_to_tell": 1}}, "DD-r²SCAN against HSE06": {"on_each_member's_sign": {"agree": 7, "disagree": 0, "too_close_to_tell": 1}, "on_each_pair's_order": {"agree": 27, "disagree": 0, "too_close_to_tell": 1}, "mean_difference": 0.1, "mean_absolute_difference_as_percent_of_the_mean_size": 2.3, "mean_absolute_difference_in_changes_between_members_as_percent_of_their_mean_size": 2.4}, "r²SCAN against HSE06": {"on_each_member's_sign": {"agree": 6, "disagree": 0, "too_close_to_tell": 2}, "on_each_pair's_order": {"agree": 28, "disagree": 0}, "mean_difference": 0.0125, "mean_absolute_difference_as_percent_of_the_mean_size": 2.9, "mean_absolute_difference_in_changes_between_members_as_percent_of_their_mean_size": 3.9}}}]}